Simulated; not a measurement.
{"material": "P4₂/nmc ZrO₂(101) on Pmmm KAuO₂(001)", "family": "junctions of semiconductors and insulators", "design": {"substrate": "KAuO2", "film": "ZrO2 P4_2/nmc", "fit": 1}, "method": "One abrupt interface between two stoichiometric slabs in vacuum, at 0 K, with the film strained to the substrate. Indices are on the axes of each space group's standard setting. Each crystal was relaxed beforehand in r²SCAN+rVV10 in VASP. The learned potential PET-MAD ranked its faces and endings, and with D3 chose the arrangement, and but for magnetic metals and some other magnets set the film's thinning and inner displacements and each slab's far face, which DFT holds as they are. r²SCAN+rVV10 in our DFT code (PAW, 480 eV, dipole correction) relaxed up to 6 Å on each side of the interface, and the same atoms of each slab alone, for up to three pairs of endings. The values are those of the pair with the highest work of separation less the cost of its two cuts, which is the potential's less what the bare slabs gain in DFT. Band edges are those of the unstrained bulk crystals in HSE06, plus any spin–orbit shift from r²SCAN in VASP, lined up by the atoms' potentials in each slab's middle, and followed to the interface along any field there.", "check_against_measurements": {"summary": "The valence offsets were compared with published measurements on 103 pairs, whatever face was measured, and the conduction offsets on 40, many of them derived from measured gaps. They were 0.91 and 0.93 eV off (root mean square). Half of the valence offsets were within 0.38 eV, but 19 missed by over 1 eV, and the worst by 3.9 eV. Sorted afterwards, those with a face that is said to be made neutral by a partly filled plane, or with a warning of a field, did no better than predicting no change, and those with a gap of over 6 eV were about 1.2 eV off. The work and the dipole are unchecked. About a fifth of the library was added after this comparison: most of its magnets, ordered alloys and semimetals, every crystal of over 24 atoms, and those with Pr, Nd or a noble gas.", "properties": {"valence offset": {"bar": "missed, with a mean error in a change of 0.92 eV, against a bar of 0.35 and 1.76 for predicting no change", "least_change_taken_as_resolved": "0.95 eV"}, "conduction offset": {"bar": "missed, with a mean error in a change of 0.70 eV, against a bar of 0.35 and 1.42 for predicting no change", "least_change_taken_as_resolved": "0.95 eV"}}}, "warnings": ["Nothing tests how far the two crystals would react in time, or whether this interface could be grown. Other faces, endings or oxygen contents can give very different values."], "caution": "Some of these results are doubtful; see the notes after them.", "substrate": {"formula": "KAuO2", "space_group": "Pmmm", "lattice_lengths_A": [3.025, 3.519, 5.806], "face": "(001)", "cells_in_the_ending": 2, "outer_planes_before_relaxing": "K, O₂ at 1.6 Å, Au₂ at 2.9 Å", "on_the_relaxed_bare_face": "each element's outermost atom lies at a depth of 0.0 Å for K, 1.2 Å for O and 2.5 Å for Au", "hse06_gap_eV": 2.9, "r2scan_rvv10_gap_without_spin_orbit_coupling_eV": 1.52, "spin_orbit_coupling_included": true, "bare_ionisation_energy_eV": 2.66, "bare_electron_affinity_eV": -0.24}, "film": {"formula": "ZrO2", "space_group": "P4_2/nmc", "lattice_lengths_A": [3.596, 3.596, 5.201], "face": "(101)", "cells_in_the_ending": 1, "outer_planes_before_relaxing": "O₂, Zr₂ at 0.9 Å, O₂ at 1.6 Å, O₂ at 3.1 Å", "on_the_relaxed_bare_face": "each element's outermost atom lies at a depth of 0.0 Å for O and 0.9 Å for Zr", "note": "The lattice lengths are the unstrained crystal's, and the bare levels the strained film's.", "hse06_gap_eV": 5.69, "r2scan_rvv10_gap_without_spin_orbit_coupling_eV": 4.58, "spin_orbit_coupling_included": true, "bare_ionisation_energy_eV": 8.39, "bare_electron_affinity_eV": 2.7}, "fit": "2 cells of ZrO₂(101) on 4 of KAuO₂(001), with [10-1] along [100], in 42.6 Å² and 148 atoms; the film is strained by −2.1% and −4.3% in the plane and +6.2% along its normal", "values": {"valence_offset_eV": -4.44, "conduction_offset_eV": -1.65, "work_of_separation_J_per_m2": 0.22, "shortest_distance_across_A": 2.93, "interface_dipole_eV": 1.29, "alignment": "staggered (type II), with the lower conduction edge in ZrO₂ and the higher valence edge in KAuO₂"}, "standard_errors": {"valence_offset_eV": 0.2, "conduction_offset_eV": 0.2, "interface_dipole_eV": 0.2}, "definitions": {"valence_offset_eV": "The film's valence edge less the substrate's.", "conduction_offset_eV": "The film's conduction edge less the substrate's.", "work_of_separation_J_per_m2": "The energy to part the interface into two relaxed slabs, with the film still strained.", "shortest_distance_across_A": "The shortest distance between an atom of the substrate and one of the film.", "interface_dipole_eV": "How far joining raises the film's levels against the substrate's, from where a common vacuum level puts them.", "standard_errors": "Rough allowances for tied endings, a field in a slab, charge in r²SCAN's bands or a semimetal's gap on the k-mesh. They aren't statistical, and leave out the method's own error."}, "search": ["the learned potential PET-MAD, with D3's dispersion, relaxed 32 placings, and has a work of separation of 0.66 J/m² for this one", "KAuO₂(001) is made neutral by a partly filled outer plane, and ends, before relaxing and in 2 cells of its face, in K, O₂ at 1.6 Å, Au₂ at 2.9 Å", "ZrO₂ ends, before relaxing and in one cell of its face, in O₂, Zr₂ at 0.9 Å, O₂ at 1.6 Å, O₂ at 3.1 Å"], "other_endings": [], "bonding": "shortest distance across 2.93 Å (O–K, the film's atom first); contacts within 1.17 times their covalent radii and 0.7 Å of both atoms' shortest: O–K 2.3 per nm² at 2.93 Å", "structure": {"cell_A": [[-6.05, 0.0, 0.0], [0.0, -7.039, 0.0], [0.0, 0.0, 60.48]], "symbols": "K O O Au Au O O K K O O Au Au O O K K O O Au Au O O K K O O Au Au O O K K O O Au Au O O K K O O Au Au O O K K O O Au Au O O K K O O Au Au O O K O O Zr Zr O O O O Zr Zr O O O O Zr Zr O O O O Zr Zr O O O O Zr Zr O O O O Zr Zr O O O O Zr Zr O O O O Zr Zr O O O O Zr Zr O O O O Zr Zr O O O O Zr Zr O O O O Zr Zr O O O O Zr Zr O O O O Zr Zr O O", "substrate_atoms": 64, "positions_from_the_learned_potential_A": [[-3.03, -3.52, 7.42], [-1.52, -1.76, 8.65], [-1.52, -5.27, 8.65], [-3.03, -5.33, 9.98], [-3.03, -1.7, 9.98], [-1.52, -1.76, 11.31], [-1.52, -5.28, 11.31], [-3.02, -3.52, 12.88], [-3.02, 0.0, 12.88], [-1.51, -1.76, 14.45], [-1.51, -5.28, 14.45], [-3.02, -5.28, 15.78], [-3.02, -1.76, 15.78], [-1.51, -1.76, 17.12], [-1.51, -5.28, 17.12], [-3.02, -3.52, 18.68], [-3.02, 0.0, 18.68], [-1.51, -1.76, 20.25], [-1.51, -5.28, 20.25], [-3.02, -5.28, 21.59], [-3.02, -1.76, 21.59], [-1.51, -1.76, 22.92], [-1.51, -5.28, 22.92], [-3.02, -3.52, 24.49], [-3.02, 0.0, 24.49], [-1.52, -1.76, 26.03], [-1.52, -5.28, 26.03], [-3.03, -5.24, 27.36], [-3.03, -1.78, 27.37], [-1.52, -1.73, 28.67], [-1.51, -5.28, 28.67], [-3.0, -7.02, 30.1], [-0.01, -7.04, 7.42], [-4.54, -5.28, 8.65], [-4.54, -1.75, 8.65], [-0.0, -1.81, 9.98], [-0.0, -5.22, 9.98], [-4.54, -5.28, 11.31], [-4.54, -1.76, 11.31], [0.0, 0.0, 12.88], [0.0, -3.52, 12.88], [-4.54, -5.28, 14.45], [-4.54, -1.76, 14.45], [-0.0, -1.76, 15.78], [0.0, -5.28, 15.78], [-4.54, -5.28, 17.12], [-4.54, -1.76, 17.12], [0.0, 0.0, 18.68], [0.0, -3.52, 18.68], [-4.54, -5.28, 20.25], [-4.54, -1.76, 20.25], [-0.0, -1.76, 21.59], [0.0, -5.28, 21.59], [-4.54, -5.28, 22.92], [-4.54, -1.76, 22.92], [0.0, 0.0, 24.49], [0.0, -3.52, 24.49], [-4.54, -5.29, 26.03], [-4.54, -1.76, 26.03], [-0.0, -1.69, 27.36], [-0.0, -5.33, 27.36], [-4.54, -5.28, 28.67], [-4.54, -1.73, 28.67], [-0.02, -3.51, 29.98], [-3.32, -3.5, 53.06], [-0.06, -1.73, 52.88], [-2.17, -1.72, 52.14], [-5.18, -3.49, 52.13], [-1.34, -3.49, 51.45], [-4.03, -1.74, 51.24], [-5.34, -3.5, 50.01], [-1.94, -1.73, 49.75], [-4.1, -1.73, 49.17], [-1.12, -3.49, 49.02], [-3.29, -3.49, 48.47], [-5.92, -1.73, 48.17], [-1.24, -3.5, 46.91], [-3.83, -1.73, 46.57], [-6.0, -1.74, 46.1], [-3.06, -3.49, 45.84], [-5.23, -3.5, 45.36], [-1.77, -1.73, 45.03], [-3.19, -3.5, 43.77], [-5.78, -1.73, 43.43], [-1.91, -1.74, 42.96], [-5.01, -3.49, 42.7], [-1.14, -3.5, 42.23], [-3.73, -1.73, 41.89], [-5.15, -3.5, 40.63], [-1.69, -1.73, 40.29], [-3.87, -1.74, 39.82], [-0.92, -3.49, 39.56], [-3.1, -3.5, 39.09], [-5.68, -1.73, 38.75], [-0.98, -3.49, 37.47], [-3.66, -1.74, 37.16], [-5.8, -1.74, 36.67], [-2.81, -3.49, 36.49], [-4.99, -3.5, 35.84], [-1.59, -1.73, 35.66], [-2.88, -3.48, 34.39], [-5.64, -1.75, 34.15], [-1.74, -1.73, 33.54], [-4.78, -3.52, 33.59], [-0.82, -3.5, 32.7], [-3.61, -1.65, 32.58], [-3.32, -7.02, 53.06], [-0.06, -5.25, 52.88], [-2.17, -5.24, 52.14], [-5.18, -7.01, 52.13], [-1.34, -7.01, 51.45], [-4.03, -5.26, 51.24], [-5.34, -7.02, 50.01], [-1.94, -5.25, 49.75], [-4.1, -5.25, 49.17], [-1.12, -7.01, 49.02], [-3.29, -7.01, 48.47], [-5.92, -5.25, 48.17], [-1.24, -7.01, 46.91], [-3.83, -5.25, 46.57], [-6.0, -5.26, 46.1], [-3.06, -7.01, 45.84], [-5.23, -7.02, 45.36], [-1.77, -5.25, 45.03], [-3.19, -7.01, 43.77], [-5.78, -5.25, 43.43], [-1.91, -5.26, 42.96], [-5.01, -7.01, 42.7], [-1.14, -7.02, 42.23], [-3.73, -5.25, 41.89], [-5.15, -7.01, 40.63], [-1.69, -5.25, 40.29], [-3.87, -5.26, 39.82], [-0.92, -7.01, 39.56], [-3.1, -7.02, 39.09], [-5.68, -5.25, 38.75], [-0.98, -7.01, 37.47], [-3.66, -5.25, 37.16], [-5.8, -5.26, 36.68], [-2.82, -7.01, 36.5], [-5.0, -7.02, 35.85], [-1.59, -5.23, 35.66], [-2.88, -7.0, 34.43], [-5.65, -5.26, 34.16], [-1.75, -5.26, 33.55], [-4.76, -7.03, 33.57], [-0.85, -7.01, 32.72], [-3.62, -5.27, 32.59]], "relaxed_positions_A": [[-3.03, -3.52, 7.42], [-1.52, -1.76, 8.65], [-1.52, -5.27, 8.65], [-3.03, -5.33, 9.98], [-3.03, -1.7, 9.98], [-1.52, -1.76, 11.31], [-1.52, -5.28, 11.31], [-3.02, -3.52, 12.88], [-3.02, 0.0, 12.88], [-1.51, -1.76, 14.45], [-1.51, -5.28, 14.45], [-3.02, -5.28, 15.78], [-3.02, -1.76, 15.78], [-1.51, -1.76, 17.12], [-1.51, -5.28, 17.12], [-3.02, -3.52, 18.68], [-3.02, 0.0, 18.68], [-1.51, -1.76, 20.25], [-1.51, -5.28, 20.25], [-3.02, -5.28, 21.59], [-3.02, -1.76, 21.59], [-1.51, -1.76, 22.92], [-1.51, -5.28, 22.92], [-3.02, -3.52, 24.49], [-3.02, 0.0, 24.49], [-1.52, -1.75, 26.06], [-1.52, -5.28, 26.06], [-3.03, -5.25, 27.39], [-3.03, -1.78, 27.39], [-1.52, -1.73, 28.71], [-1.52, -5.29, 28.71], [-3.01, -7.03, 29.99], [-0.01, -7.04, 7.42], [-4.54, -5.28, 8.65], [-4.54, -1.75, 8.65], [-0.0, -1.81, 9.98], [-0.0, -5.22, 9.98], [-4.54, -5.28, 11.31], [-4.54, -1.76, 11.31], [0.0, 0.0, 12.88], [0.0, -3.52, 12.88], [-4.54, -5.28, 14.45], [-4.54, -1.76, 14.45], [0.0, -1.76, 15.78], [0.0, -5.28, 15.78], [-4.54, -5.28, 17.12], [-4.54, -1.76, 17.12], [0.0, 0.0, 18.68], [0.0, -3.52, 18.68], [-4.54, -5.28, 20.25], [-4.54, -1.76, 20.25], [0.0, -1.76, 21.59], [0.0, -5.28, 21.59], [-4.54, -5.28, 22.92], [-4.54, -1.76, 22.92], [0.0, 0.0, 24.49], [0.0, -3.52, 24.49], [-4.54, -5.28, 26.06], [-4.54, -1.75, 26.06], [-0.01, -1.7, 27.39], [-0.01, -5.33, 27.39], [-4.55, -5.29, 28.71], [-4.55, -1.73, 28.71], [-0.03, -3.51, 29.9], [-3.31, -3.5, 53.06], [-0.05, -1.73, 52.88], [-2.16, -1.73, 52.14], [-5.17, -3.5, 52.13], [-1.33, -3.49, 51.46], [-4.02, -1.74, 51.24], [-5.33, -3.5, 50.01], [-1.93, -1.73, 49.75], [-4.09, -1.73, 49.18], [-1.11, -3.49, 49.02], [-3.28, -3.49, 48.47], [-5.91, -1.74, 48.17], [-1.23, -3.5, 46.91], [-3.82, -1.73, 46.57], [-5.99, -1.74, 46.1], [-3.05, -3.49, 45.84], [-5.23, -3.5, 45.37], [-1.76, -1.73, 45.03], [-3.19, -3.5, 43.77], [-5.77, -1.73, 43.43], [-1.9, -1.74, 42.96], [-5.0, -3.49, 42.7], [-1.13, -3.5, 42.23], [-3.72, -1.73, 41.89], [-5.14, -3.5, 40.63], [-1.68, -1.73, 40.3], [-3.86, -1.74, 39.82], [-0.91, -3.49, 39.56], [-3.09, -3.5, 39.09], [-5.67, -1.73, 38.75], [-0.99, -3.49, 37.48], [-3.64, -1.74, 37.18], [-5.8, -1.73, 36.65], [-2.81, -3.49, 36.47], [-4.98, -3.49, 35.87], [-1.59, -1.74, 35.65], [-2.88, -3.49, 34.38], [-5.62, -1.74, 34.17], [-1.74, -1.73, 33.52], [-4.77, -3.5, 33.53], [-0.82, -3.5, 32.73], [-3.6, -1.69, 32.59], [-3.31, -7.02, 53.06], [-0.05, -5.25, 52.88], [-2.16, -5.25, 52.14], [-5.17, -7.02, 52.13], [-1.33, -7.01, 51.46], [-4.02, -5.26, 51.24], [-5.33, -7.02, 50.01], [-1.93, -5.25, 49.75], [-4.09, -5.25, 49.18], [-1.11, -7.01, 49.02], [-3.28, -7.01, 48.47], [-5.91, -5.26, 48.17], [-1.23, -7.02, 46.91], [-3.82, -5.25, 46.57], [-5.99, -5.26, 46.1], [-3.05, -7.01, 45.84], [-5.23, -7.02, 45.37], [-1.76, -5.25, 45.03], [-3.19, -7.02, 43.77], [-5.77, -5.25, 43.43], [-1.9, -5.26, 42.96], [-5.0, -7.01, 42.7], [-1.13, -7.02, 42.23], [-3.72, -5.25, 41.89], [-5.14, -7.02, 40.63], [-1.68, -5.25, 40.3], [-3.86, -5.26, 39.82], [-0.91, -7.01, 39.56], [-3.09, -7.02, 39.09], [-5.67, -5.25, 38.75], [-0.99, -7.01, 37.48], [-3.64, -5.25, 37.18], [-5.8, -5.25, 36.65], [-2.82, -7.01, 36.48], [-4.99, -7.01, 35.87], [-1.59, -5.24, 35.65], [-2.88, -7.01, 34.41], [-5.62, -5.25, 34.17], [-1.75, -5.26, 33.52], [-4.76, -7.02, 33.5], [-0.84, -7.01, 32.75], [-3.61, -5.29, 32.59]], "largest_force_eV_per_A": 0.058}, "notes_on_the_results": {"warnings": ["KAuO₂'s bare levels, and so the dipole, are those of its partly filled plane, and may be far from a real surface's. So may the line-up, where the crystals hardly bond.", "In r²SCAN's narrower gaps the two crystals' bands overlap, so charge that passes between them may make the offsets too small."]}, "run_times": ["structure search with the learned potential PET-MAD and D3 (148 atoms): 223 s on 16 vCPUs (Intel Xeon).", "r²SCAN+rVV10 potentials and edges of a bulk crystal in our DFT code, 2 runs (4 to 6 atoms): 4 to 5 s each on 16 vCPUs (AMD EPYC).", "HSE06 band edges of a bulk crystal in our DFT code, 2 runs (4 to 6 atoms): 6 to 8 s each on 16 vCPUs (AMD EPYC, Intel Xeon).", "r²SCAN+rVV10 relaxation of a slab in our DFT code, 3 runs (64 to 148 atoms): 38 to 622 s each on 16 vCPUs (AMD EPYC).", "r²SCAN+rVV10 single point of a slab in our DFT code, 3 runs (64 to 148 atoms): 67 to 251 s each on 16 vCPUs (AMD EPYC, Intel Xeon)."]}